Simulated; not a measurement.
{"subject": "Diffusion of N as an interstitial along the coincidence interface of tetragonal MoSi2(110) with N-terminated TiN(111)", "series": ["Interstitials diffusing along the coincidence interface of tetragonal MoSi2(110) with N-terminated TiN(111), in which the moving element changes", "Diffusion of N as an interstitial along interfaces of MoSi2 (C11b), in which the liner or cap changes"], "method": "Plane-wave PAW r²SCAN, at a cutoff of 510 eV, with no spin–orbit coupling, zero-point energy, tunnelling or entropy. The periodic cell has 141 sites and one defect, 9.0 Å from its images. Its size is fixed, as are the atoms at its second interface, 14.2 Å away through the MoSi2 and 9.4 Å on the other side. The perfect crystal's cell has 81 sites, and meshes that are about as dense. The perfect crystal's lowest form was also relaxed in r²SCAN in a cell of 432 sites. That changes its lowest energy by -0.02 eV in r²SCAN, -0.02 eV in PBEsol and -0.03 eV in RPBE, and the segregation energies count from there. The perfect crystal's barriers are still the smaller cell's. A learned potential proposed the defect's forms and the hops between them, some of several atoms at once, from 4.5 Å into the MoSi2, where heights are negative, to 1.0 Å beyond the interface. The guest wasn't tried on the sites of the TiN or inside that, where it may lie lower. An optimiser of ours then relaxed on r²SCAN's forces the forms that might be lowest, and the forms and saddles of the lowest routes, aiming at 0.03 eV/Å, on 6 k-points and with a Gaussian smearing of 0.25 eV. Those runs had no spin. Hops in which atoms pass from site to site in a ring round the cell, or that take an antisite about half its width from the rest of the defect, were left out. Each relaxed hop was traced from end to end, in steps that move no atom by more than about 1 Å, so a short one may have no points but its ends and its top. No frequencies were calculated. Each energy is a single point on 35 k-points, with a search for lower electronic states, extrapolated from a smearing of 0.15 eV. There the program solves a few k-points and interpolates to the rest, and the search's trials take a coarser mesh. The other methods are such single points on r²SCAN's deciding structures, on 35 k-points, scaled to their own volume of MoSi2: PBEsol (480 eV, lengths × 0.9978) and RPBE (480 eV, lengths × 1.0101). Lengths, charges and moments are r²SCAN's. A route is a chain of hops that carries N on without end, at least partly along the named direction, and its migration barrier is its highest point over that defect's lowest form. Each migration barrier counts from the lowest state in its own cell, so where the interface binds the mover it can have a higher one than the crystal and still carry more.", "known_errors": "In random cases without a gap, a second search, twice as hard and on another potential, changed the easiest direction's value by 0.03 eV on average (2% of the mean value), and by over 0.1 eV in 4 of 32, and the other direction's by 0.02 eV on average (1% of the mean value), and by over 0.1 eV in 3 of 32. In tests, mostly of metals' grain boundaries, a new search in a cell of about twice the area changed the easiest direction's value by 0.15 eV on average (8% of the mean value), and by over 0.1 eV in 7 of 12, and the other direction's by 0.13 eV on average (6% of the mean value), and by over 0.1 eV in 3 of 11. One ordered boundary or interface at 0 K isn't a real one, which is more disordered and has many routes. In MoSi2 and WSi2 a defect's energy can converge slowly with the cell's size. So a weak binding's sign may differ at a lower coverage. ", "lab_check": "This sort missed its lab check, of activation energies along wires' interfaces. Differences between liners or caps were off by 0.39 eV, or 128% of their measured size. Real liners and caps are often amorphous, and ours are crystals.", "clean_interface": {"method": "r²SCAN", "surface_cells_of_wire_and_partner": [4, 9], "angle_between_their_shortest_lattice_vectors_deg": 0.1, "wire_strain_percent": 0, "partner_principal_strains_percent": [0.9, 0.6], "wire_thickness_A": 14.2, "partner_thickness_A": 9.4, "wire_atoms_in_a_full_layer": 12, "wire_atoms_added_at_the_interface": 6, "wires_outer_layers": [{"atoms": 6, "spacing_from_the_partners_first_layer_A": 0.97}, {"atoms": 12, "spacing_from_the_partners_first_layer_A": 3.25}], "pairs_across_the_interface": {"Mo-N": {"shortest_A": 2.11, "within_2.7_A": {"pairs_per_nm2": 8.5, "mean_A": 2.15}}, "Mo-Ti": {"shortest_A": 2.66, "within_3.77_A": {"pairs_per_nm2": 8.5, "mean_A": 2.81}}, "Si-N": {"shortest_A": 1.81, "within_2.18_A": {"pairs_per_nm2": 16.9, "mean_A": 1.86}}, "Si-Ti": {"shortest_A": 2.41, "within_3.25_A": {"pairs_per_nm2": 14.1, "mean_A": 2.8}}}, "work_of_separation_J_m2": 3.15, "parted_face": "The faces keep the interface's own arrangement or number of atoms, so they aren't both perfect.", "work_of_adhesion_against_a_perfect_face_J_m2": 2.27, "work_of_parting_one_layer_within_the_wire_J_m2": 4.23, "found_by": "learned potentials' searches over translations and the number of the wire's formula units, with the lowest forms relaxed in r²SCAN. The orientation and termination were chosen, and the interface was kept sharp."}, "in_the_perfect_crystal": [{"defect": "N as an interstitial", "searched": {"PET-MAD": {"starts": 30, "forms": 3, "paths": 164}, "r²SCAN": {"forms": 2, "paths": 9, "further_tops_looked_at": 11}}, "forms": [{"form": "A", "N": {"neighbours_A": {"Si": [1.75, 1.76], "Mo": [2.05, 2.05]}, "next_atom_beyond_those_A": 2.48, "Voronoi_volume_A3": 8.5, "Bader_charge_e": -2.16}, "over_the_lowest_form_eV": {"r²SCAN": 0.0}}, {"form": "B", "N": {"neighbours_A": {"Si": [1.72, 1.72], "Mo": [1.97]}, "next_atom_beyond_those_A": 2.34, "Voronoi_volume_A3": 9.6, "Bader_charge_e": -2.12}, "over_the_lowest_form_eV": {"r²SCAN": 0.49}}], "main_hops": [{"hop": 1, "between_forms": ["B", "B"], "atoms_that_move_A": [["N", 0.82]], "N_at_the_top": {"neighbours_A": {"Si": [1.72, 1.72], "Mo": [2.03, 2.03]}, "next_atom_beyond_those_A": 2.87, "Voronoi_volume_A3": 9.4, "Bader_charge_e": -2.11}, "top_over_its_two_ends_eV": {"r²SCAN": [0.21, 0.21]}, "top_over_the_lowest_form_eV": {"r²SCAN": 0.7}}, {"hop": 2, "between_forms": ["A", "B"], "atoms_that_move_A": [["N", 1.56]], "N_at_the_top": {"neighbours_A": {"Si": [1.73, 1.89], "Mo": [1.97, 1.97]}, "next_atom_beyond_those_A": 2.48, "Voronoi_volume_A3": 9.0, "Bader_charge_e": -2.01}, "top_over_its_two_ends_eV": {"r²SCAN": [0.96, 0.47]}, "top_over_the_lowest_form_eV": {"r²SCAN": 0.96}}], "lowest_route_in_any_direction": {"hops_in_a_repeat": 3, "repeat_A": 3.2, "highest_hop": 2, "migration_barrier_eV": {"r²SCAN": 0.96, "PBEsol": 0.94, "RPBE": 0.87}}}], "at_the_interface": [{"defect": "N as an interstitial", "searched": {"PET-MAD": {"starts": 184, "forms": 79, "paths": 797}, "r²SCAN": {"forms": 22, "paths": 18, "further_tops_looked_at": 31}}, "forms": [{"form": "A", "N": {"height_A": -1.2, "neighbours_A": {"Si": [1.73, 1.73]}, "next_atom_beyond_those_A": 2.42, "Voronoi_volume_A3": 12.3, "Bader_charge_e": -2.06, "moment_muB": 0.0}, "over_the_lowest_form_eV": {"r²SCAN": 0.0}}, {"form": "B", "N": {"height_A": -1.13, "neighbours_A": {"Si": [1.77, 1.82, 1.91]}, "next_atom_beyond_those_A": 2.35, "Voronoi_volume_A3": 10.9, "Bader_charge_e": -2.19, "moment_muB": 0.0}, "atoms_between_sites": ["N", "Si"], "over_the_lowest_form_eV": {"r²SCAN": 0.02}}, {"form": "C", "N": {"height_A": -0.66, "neighbours_A": {"Si": [1.77, 1.79]}, "next_atom_beyond_those_A": 2.11, "Voronoi_volume_A3": 9.9, "Bader_charge_e": -1.98}, "over_the_lowest_form_eV": {"r²SCAN": 0.3}}, {"form": "D", "N": {"height_A": -0.78, "neighbours_A": {"Si": [1.72, 1.79, 1.85], "Mo": [2.16]}, "next_atom_beyond_those_A": 2.65, "Voronoi_volume_A3": 10.8, "Bader_charge_e": -2.28}, "atoms_between_sites": ["N", "Si", "Si"], "host_atoms_well_off_their_sites": 2, "over_the_lowest_form_eV": {"r²SCAN": 0.4}}, {"form": "E", "N": {"height_A": -1.08, "neighbours_A": {"Si": [1.7, 1.81, 1.84], "Mo": [2.08]}, "next_atom_beyond_those_A": 2.61, "Voronoi_volume_A3": 9.8, "Bader_charge_e": -2.35}, "over_the_lowest_form_eV": {"r²SCAN": 0.73}}, {"form": "F", "N": {"height_A": -0.82, "neighbours_A": {"Si": [1.76, 1.82]}, "next_atom_beyond_those_A": 2.17, "Voronoi_volume_A3": 11.3, "Bader_charge_e": -1.97}, "atoms_between_sites": ["N", "Si", "Si"], "host_atoms_well_off_their_sites": 2, "over_the_lowest_form_eV": {"r²SCAN": 0.86}}, {"form": "G", "N": {"height_A": -0.98, "neighbours_A": {"Si": [1.68, 1.82, 1.9], "Mo": [2.07]}, "next_atom_beyond_those_A": 2.55, "Voronoi_volume_A3": 10.0, "Bader_charge_e": -2.33, "moment_muB": -0.0}, "over_the_lowest_form_eV": {"r²SCAN": 0.95}}], "main_hops": [{"hop": 1, "between_forms": ["G", "G"], "atoms_that_move_A": [["N", 1.59]], "N_at_the_top": {"height_A": -1.01, "neighbours_A": {"Si": [1.76, 1.96, 2.0, 2.03]}, "next_atom_beyond_those_A": 2.44, "Voronoi_volume_A3": 9.6, "Bader_charge_e": -2.19, "moment_muB": 0.0}, "top_over_its_two_ends_eV": {"r²SCAN": [0.3, 0.3]}, "top_over_the_lowest_form_eV": {"r²SCAN": 1.25}}, {"hop": 2, "between_forms": ["E", "G"], "atoms_that_move_A": [["N", 1.28]], "N_at_the_top": {"height_A": -0.96, "neighbours_A": {"Si": [1.63, 1.73], "Mo": [2.0]}, "next_atom_beyond_those_A": 2.62, "Voronoi_volume_A3": 10.7, "Bader_charge_e": -2.13, "moment_muB": 0.07}, "top_over_its_two_ends_eV": {"r²SCAN": [0.56, 0.34]}, "top_over_the_lowest_form_eV": {"r²SCAN": 1.29}}, {"hop": 3, "between_forms": ["F", "D"], "atoms_that_move_A": [["N", 1.63]], "N_at_the_top": {"height_A": -1.04, "neighbours_A": {"Si": [1.67, 1.88, 2.22], "Mo": [2.09]}, "next_atom_beyond_those_A": 2.59, "Voronoi_volume_A3": 11.2, "Bader_charge_e": -2.07}, "top_over_its_two_ends_eV": {"r²SCAN": [0.58, 1.05]}, "top_over_the_lowest_form_eV": {"r²SCAN": 1.44}}, {"hop": 4, "between_forms": ["E", "C"], "atoms_that_move_A": [["N", 2.43]], "N_at_the_top": {"height_A": -0.94, "neighbours_A": {"Si": [1.67, 1.77], "Mo": [2.01]}, "next_atom_beyond_those_A": 2.28, "Voronoi_volume_A3": 10.3, "Bader_charge_e": -2.15}, "top_over_its_two_ends_eV": {"r²SCAN": [0.81, 1.24]}, "top_over_the_lowest_form_eV": {"r²SCAN": 1.54}}], "lowest_route_along_[-111]": {"hops_in_a_repeat": 14, "repeat_A": {"[-111]": 4.54, "the normal to [-111]": 7.84}, "highest_hop": 4, "migration_barrier_eV": {"r²SCAN": 1.54, "PBEsol": 1.39, "RPBE": 1.38}}, "lowest_route_along_the_normal_to_[-111]": {"hops_in_a_repeat": 14, "repeat_A": {"[-111]": 4.54, "the normal to [-111]": 7.84}, "highest_hop": 4, "migration_barrier_eV": {"r²SCAN": 1.54, "PBEsol": 1.39, "RPBE": 1.38}}}], "result": {"in the perfect crystal": {"migration_barrier_eV": {"r²SCAN": 0.96, "PBEsol": 0.94, "RPBE": 0.87}}, "along [-111]": {"migration_barrier_eV": {"r²SCAN": 1.54, "PBEsol": 1.39, "RPBE": 1.38}}, "along the normal to [-111]": {"migration_barrier_eV": {"r²SCAN": 1.54, "PBEsol": 1.39, "RPBE": 1.38}}, "segregation_energy_eV_negative_if_bound": {"r²SCAN": -3.41, "PBEsol": -2.87, "RPBE": -2.91}, "easiest_top_over_the_lowest_state_in_the_perfect_crystal_eV": {"r²SCAN": -1.87, "PBEsol": -1.49, "RPBE": -1.53}, "easiest_direction_less_the_perfect_crystal_eV": {"r²SCAN": 0.58, "PBEsol": 0.45, "RPBE": 0.51}, "agreement": "The methods agree on the sign. In r²SCAN, PBEsol and RPBE the migration barrier is higher along the interface. They span 0.13 eV, or 22% of the largest.", "with_the_segregation_energy_counted": {"about": "That difference plus the segregation energy is the change in the activation energy of the flux that this defect carries, while it's dilute and in equilibrium with the perfect crystal. A strongly bound one soon fills its sites, and then gains less. Another defect may carry more.", "easiest_direction_less_the_perfect_crystal_eV": {"r²SCAN": -2.83, "PBEsol": -2.42, "RPBE": -2.4}, "agreement": "The methods agree on the sign. In r²SCAN, PBEsol and RPBE that flux has a lower activation energy along the interface. They span 0.43 eV, or 15% of the largest."}, "log10_rates": {"about": "The common logarithm of (kT/h) exp(−E/kT), per second, with that migration barrier as E. The prefactor is assumed, and entropies and correlation are left out, so it may be off by a few powers of ten. It's for a defect that is already there.", "at_100_C": {"easiest direction": {"r²SCAN": -7.9, "PBEsol": -5.9, "RPBE": -5.7, "spread": 2.2}, "perfect crystal": {"r²SCAN": -0.1, "PBEsol": 0.2, "RPBE": 1.1, "spread": 1.2}}, "at_400_C": {"easiest direction": {"r²SCAN": 1.6, "PBEsol": 2.7, "RPBE": 2.8, "spread": 1.2}, "perfect crystal": {"r²SCAN": 6.0, "PBEsol": 6.1, "RPBE": 6.6, "spread": 0.6}}}}, "structures": {"of": "N as an interstitial, at the interface, relaxed in r²SCAN", "cell_A": [[9.0347, 0.0, 0.0], [4.4959, 7.8367, 0.0], [1.022, 0.5919, 23.6454]], "interface_at_z_A": 11.82, "symbols": "Mo Si Si Mo Si Si Mo Si Si Mo Si Si Ti Ti Ti Ti Ti Ti Ti Ti Ti N N N N N N N N N Mo Si Si Mo Si Si Mo Si Si Mo Si Si Mo Si Si Mo Si Si Mo Si Si Mo Si Si Mo Si Si Mo Si Si Mo Si Si Mo Si Si Mo Si Si Mo Si Si Mo Si Si Mo Si Si Mo Si Si Mo Si Si Mo Si Si Mo Si Si N N N N N N N N N Ti Ti Ti Ti Ti Ti Ti Ti Ti N N N N N N N N N Ti Ti Ti Ti Ti Ti Ti Ti Ti N N N N N N N N N Mo Mo Si Si Si Si N", "lowest_form_A": [[4.51, 1.83, 22.25], [6.8, 3.04, 22.03], [4.54, 4.38, 22.4], [9.05, 1.76, 21.85], [11.23, 3.02, 22.0], [9.05, 4.55, 21.96], [6.72, 5.64, 22.26], [8.98, 6.95, 22.47], [6.93, 8.21, 21.96], [11.35, 5.63, 22.25], [13.53, 7.01, 22.03], [11.17, 8.22, 22.04], [7.48, 6.09, 19.26], [4.51, 0.9, 19.25], [5.97, 3.5, 19.18], [10.53, 6.09, 19.25], [7.52, 0.87, 19.2], [9.01, 3.48, 19.15], [4.49, 6.07, 19.18], [1.48, 0.88, 19.15], [2.99, 3.49, 19.2], [9.01, 5.1, 20.23], [10.59, 7.89, 20.31], [7.52, 2.63, 20.37], [12.02, 5.24, 20.22], [13.54, 7.84, 20.37], [10.52, 2.62, 20.31], [6.03, 5.24, 20.21], [7.39, 7.9, 20.23], [4.51, 2.61, 20.22], [9.14, 7.05, 0.82], [6.91, 0.52, 0.71], [4.62, 1.8, 0.77], [4.6, 7.05, 0.74], [2.36, 0.54, 0.77], [9.1, 1.79, 0.65], [6.88, 3.1, 0.74], [9.15, 4.4, 0.77], [6.84, 5.72, 0.86], [2.34, 3.11, 0.82], [4.63, 4.44, 0.82], [11.38, 5.74, 0.77], [10.25, 5.08, 3.04], [12.53, 6.4, 3.01], [10.25, 7.69, 3.04], [5.74, 5.08, 3.04], [8.02, 6.4, 3.04], [5.71, 7.69, 3.02], [8.01, 1.16, 3.02], [10.27, 2.47, 3.03], [7.99, 3.76, 3.02], [3.5, 1.16, 3.04], [5.77, 2.47, 3.01], [3.46, 3.76, 3.03], [2.35, 3.11, 5.29], [4.62, 4.43, 5.29], [11.37, 5.72, 5.29], [6.88, 3.12, 5.29], [9.14, 4.43, 5.29], [6.86, 5.73, 5.28], [4.6, 7.05, 5.29], [2.37, 0.52, 5.28], [9.12, 1.81, 5.29], [9.13, 7.04, 5.29], [6.91, 0.52, 5.29], [4.61, 1.81, 5.29], [3.49, 1.17, 7.55], [5.76, 2.49, 7.55], [3.45, 3.77, 7.55], [8.02, 1.16, 7.6], [10.26, 2.46, 7.6], [8.0, 3.78, 7.58], [5.74, 5.09, 7.52], [8.01, 6.39, 7.52], [5.74, 7.69, 7.57], [10.26, 5.06, 7.54], [12.53, 6.38, 7.55], [10.27, 7.69, 7.52], [9.17, 7.04, 9.67], [7.02, 0.32, 9.8], [4.5, 1.95, 9.72], [4.65, 6.95, 9.8], [2.46, 0.39, 9.87], [9.11, 1.79, 9.97], [6.81, 3.18, 9.78], [9.08, 4.55, 9.85], [6.9, 5.72, 9.72], [2.36, 3.14, 9.84], [4.61, 4.45, 9.73], [11.34, 5.7, 9.8], [4.54, 2.84, 12.96], [5.88, 5.18, 13.01], [7.64, 7.77, 13.06], [7.34, 2.72, 13.1], [9.03, 5.34, 13.07], [10.38, 7.72, 13.21], [10.73, 2.75, 13.11], [12.22, 5.17, 12.96], [13.53, 7.66, 13.13], [3.04, 1.67, 14.29], [4.51, 4.37, 14.47], [6.1, 7.01, 14.28], [6.0, 1.64, 14.22], [7.59, 4.42, 14.29], [8.97, 6.96, 14.54], [9.02, 1.74, 14.13], [10.49, 4.42, 14.32], [11.93, 7.01, 14.25], [4.51, 0.91, 15.54], [6.01, 3.49, 15.52], [7.48, 6.08, 15.58], [7.51, 0.88, 15.44], [9.02, 3.48, 15.47], [10.54, 6.09, 15.55], [1.49, 0.88, 15.47], [3.0, 3.49, 15.52], [4.5, 6.1, 15.53], [7.51, 7.84, 16.76], [4.5, 2.61, 16.74], [6.03, 5.25, 16.73], [10.49, 7.83, 16.75], [7.5, 2.6, 16.67], [9.02, 5.24, 16.76], [13.51, 7.83, 16.68], [10.54, 2.62, 16.66], [12.02, 5.23, 16.76], [9.01, 6.97, 18.01], [6.03, 1.74, 17.94], [7.51, 4.34, 17.93], [12.03, 6.99, 17.95], [9.01, 1.74, 17.93], [10.52, 4.34, 17.94], [5.98, 6.99, 17.93], [2.99, 1.75, 17.94], [4.5, 4.36, 17.97], [9.01, 3.35, 12.0], [1.41, 0.94, 12.02], [4.54, 6.15, 12.16], [9.1, 6.95, 12.14], [3.05, 3.54, 12.15], [6.05, 3.55, 12.17], [5.76, 1.18, 10.62]], "top_of_the_easiest_route_A": [[4.51, 1.83, 22.25], [6.8, 3.04, 22.03], [4.54, 4.38, 22.4], [9.05, 1.76, 21.85], [11.23, 3.02, 22.0], [9.05, 4.55, 21.96], [6.72, 5.64, 22.26], [8.98, 6.95, 22.47], [6.93, 8.21, 21.96], [11.35, 5.63, 22.25], [13.53, 7.01, 22.03], [11.17, 8.22, 22.04], [7.48, 6.09, 19.26], [4.51, 0.9, 19.25], [5.97, 3.5, 19.18], [10.53, 6.09, 19.25], [7.52, 0.87, 19.2], [9.01, 3.48, 19.15], [4.49, 6.07, 19.18], [1.48, 0.88, 19.15], [2.99, 3.49, 19.2], [9.01, 5.1, 20.23], [10.59, 7.89, 20.31], [7.52, 2.63, 20.37], [12.02, 5.24, 20.22], [13.54, 7.84, 20.37], [10.52, 2.62, 20.31], [6.03, 5.24, 20.21], [7.39, 7.9, 20.23], [4.51, 2.61, 20.22], [9.14, 7.03, 0.81], [6.9, 0.5, 0.7], [4.61, 1.78, 0.77], [4.59, 7.03, 0.73], [2.35, 0.51, 0.76], [9.09, 1.77, 0.65], [6.87, 3.08, 0.73], [9.14, 4.38, 0.76], [6.83, 5.69, 0.85], [2.33, 3.09, 0.8], [4.63, 4.42, 0.82], [11.37, 5.72, 0.77], [10.24, 5.04, 3.02], [12.51, 6.36, 3.0], [10.24, 7.65, 3.04], [5.72, 5.04, 3.02], [8.0, 6.36, 3.03], [5.7, 7.65, 3.01], [7.99, 1.12, 3.0], [10.25, 2.42, 3.01], [7.98, 3.71, 3.01], [3.48, 1.12, 3.02], [5.75, 2.43, 3.0], [3.44, 3.72, 3.02], [2.33, 3.06, 5.26], [4.59, 4.37, 5.28], [11.35, 5.66, 5.28], [6.85, 3.05, 5.26], [9.12, 4.37, 5.28], [6.83, 5.66, 5.27], [4.58, 6.98, 5.26], [2.35, 0.45, 5.27], [9.1, 1.74, 5.27], [9.1, 6.98, 5.27], [6.88, 0.46, 5.28], [4.59, 1.75, 5.27], [3.47, 1.07, 7.5], [5.72, 2.39, 7.54], [3.42, 3.68, 7.54], [7.98, 1.08, 7.54], [10.21, 2.37, 7.53], [7.96, 3.68, 7.53], [5.71, 5.0, 7.49], [7.97, 6.31, 7.5], [5.69, 7.61, 7.55], [10.23, 5.0, 7.52], [12.5, 6.3, 7.56], [10.24, 7.62, 7.52], [9.12, 6.96, 9.66], [6.83, 0.5, 9.82], [4.54, 1.69, 9.8], [4.61, 6.89, 9.78], [2.41, 0.32, 9.81], [9.01, 1.67, 9.97], [6.78, 3.11, 9.78], [9.01, 4.44, 9.71], [6.84, 5.67, 9.74], [2.28, 2.86, 9.66], [4.58, 4.34, 9.69], [11.32, 5.84, 9.9], [4.54, 2.91, 12.93], [5.9, 5.2, 13.01], [7.64, 7.82, 13.07], [7.39, 2.78, 13.1], [9.06, 5.37, 13.09], [10.4, 7.79, 13.19], [10.8, 2.82, 13.06], [12.26, 5.28, 13.17], [13.56, 7.72, 13.14], [3.04, 1.69, 14.29], [4.57, 4.42, 14.53], [6.13, 7.03, 14.31], [6.03, 1.69, 14.24], [7.61, 4.47, 14.29], [8.98, 7.0, 14.52], [9.04, 1.76, 14.12], [10.48, 4.48, 14.37], [11.94, 7.05, 14.25], [4.53, 0.94, 15.54], [6.04, 3.51, 15.53], [7.5, 6.11, 15.58], [7.53, 0.92, 15.44], [9.03, 3.5, 15.47], [10.56, 6.14, 15.56], [1.51, 0.92, 15.47], [3.03, 3.52, 15.54], [4.53, 6.14, 15.56], [7.53, 7.87, 16.75], [4.51, 2.63, 16.76], [6.06, 5.26, 16.75], [10.51, 7.85, 16.76], [7.52, 2.64, 16.67], [9.03, 5.27, 16.75], [13.53, 7.87, 16.68], [10.55, 2.65, 16.67], [12.04, 5.26, 16.77], [9.02, 6.99, 18.0], [6.04, 1.76, 17.95], [7.53, 4.35, 17.94], [12.04, 7.01, 17.95], [9.02, 1.75, 17.93], [10.53, 4.36, 17.94], [5.99, 7.0, 17.94], [2.99, 1.76, 17.94], [4.51, 4.37, 17.97], [9.07, 3.37, 11.92], [1.42, 0.97, 11.99], [4.58, 6.21, 12.18], [9.11, 7.01, 12.1], [3.09, 3.72, 12.34], [6.08, 3.56, 12.13], [7.18, -3.43, 10.89]]}, "run_times": ["search for forms and paths on the learned potential PET-MAD (142 atoms): 5,343 s on 16 vCPUs (AMD EPYC).", "r²SCAN relaxations of forms, paths and saddles in the DFT code, 24 runs (142 atoms): 13 to 148 s each on one H100.", "force constants on the learned potential PET-MAD, from which DFT's optimiser starts, 18 runs (142 atoms): 35 to 172 s each on 8 vCPUs (AMD EPYC, Intel Xeon).", "r²SCAN relaxations of forms, paths and saddles in the DFT code, 20 runs (82 to 142 atoms): 27 to 2,295 s each on 8 vCPUs (AMD EPYC, AMD EPYC 9755, Intel Xeon).", "search for forms and paths on the learned potential PET-MAD, 27 runs (82 to 142 atoms): 20 to 2,561 s each on 8 vCPUs (AMD EPYC, Intel Xeon).", "r²SCAN single point, with a search for lower electronic states, in the DFT code, 13 runs (142 to 433 atoms): 42 to 118 s each on one H100.", "PBEsol stresses of the perfect crystal, for its lattice, in the DFT code (3 atoms): 20 s on 16 vCPUs (AMD EPYC).", "PBEsol single point, with a search for lower electronic states, in the DFT code, 5 runs (142 to 433 atoms): 22 to 38 s each on one H100.", "RPBE stresses of the perfect crystal, for its lattice, in the DFT code (3 atoms): 19 s on 16 vCPUs (AMD EPYC).", "RPBE single point, with a search for lower electronic states, in the DFT code, 5 runs (142 to 433 atoms): 23 to 40 s each on one H100.", "r²SCAN single point, with a search for lower electronic states, in the DFT code (141 atoms): 39 s on one H200.", "PBEsol single point, with a search for lower electronic states, in the DFT code (141 atoms): 22 s on one H200.", "RPBE single point, with a search for lower electronic states, in the DFT code (141 atoms): 22 s on one H200.", "r²SCAN single point, with a search for lower electronic states, in the DFT code, 6 runs (81 to 82 atoms): 309 to 821 s each on 8 vCPUs (AMD EPYC, Intel Xeon).", "PBEsol single point, with a search for lower electronic states, in the DFT code, 4 runs (81 to 82 atoms): 153 to 336 s each on 8 vCPUs (AMD EPYC, Intel Xeon).", "RPBE single point, with a search for lower electronic states, in the DFT code, 4 runs (81 to 82 atoms): 123 to 181 s each on 8 vCPUs (AMD EPYC).", "r²SCAN relaxation (82 atoms): 100 s on 8 vCPUs (AMD EPYC).", "rev-vdW-DF2 stresses of the perfect crystal, for its lattice, in the DFT code (3 atoms): 36 s on 16 vCPUs (Intel Xeon).", "rev-vdW-DF2 single point, with a search for lower electronic states, in the DFT code, 2 runs (81 to 82 atoms): 142 to 218 s each on 8 vCPUs (AMD EPYC, Intel Xeon).", "r²SCAN relaxation (433 atoms): 20 s on one H100.", "rev-vdW-DF2 single point, with a search for lower electronic states, in the DFT code, 2 runs (432 to 433 atoms): 28 to 55 s each on one H100."]}